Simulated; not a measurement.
{"material": "I4/mmm ZrH₂(112) on I4/mmm BaO₂(001)", "family": "metals on semiconductors and insulators", "design": {"substrate": "BaO2", "film": "ZrH2", "fit": 1}, "method": "One abrupt interface between two stoichiometric slabs in vacuum, at 0 K, with the film strained to the substrate. Indices are on the axes of each space group's standard setting. Each crystal was relaxed beforehand in r²SCAN+rVV10 in VASP. The learned potential PET-MAD ranked its faces and endings, and with D3 chose the arrangement, and but for magnetic metals and some other magnets set the film's thinning and inner displacements and each slab's far face, which DFT holds as they are. r²SCAN+rVV10 in our DFT code (PAW, 480 eV, dipole correction) relaxed up to 6 Å on each side of the interface, and the same atoms of each slab alone, for up to three pairs of endings. The values are those of the pair with the highest work of separation less the cost of its two cuts, which is the potential's less what the bare slabs gain in DFT. Band edges are those of the unstrained bulk crystals in HSE06, plus any spin–orbit shift from r²SCAN in VASP, lined up by the atoms' potentials in each slab's middle, and followed to the interface along any field there.", "check_against_measurements": {"summary": "The barriers were compared with published measurements on 249 pairs, whatever face was measured and with a pair's two barriers related by its measured gap, and were 0.45 eV off for electrons and 0.53 for holes (root mean square), with the largest misses on wide gaps. Their differences between two substrates under one metal beat predicting none, though for electrons only narrowly without the gaps of over 5 eV, but those between two metals on one substrate didn't: they were 0.44 eV off against 0.38, though 70% of those measured at 0.2 eV or more had the right sign. The works were compared with those of 62 pairs, mostly from liquid drops on ceramics or glass and then raised by 28% (the median by which the solid metals' calculated surface energies exceed their liquids' measured surface tensions), and were 0.76 J/m² too high on average, most of all on nitrides, SiC and diamond, and their differences were worse than predicting none (1.04 against 0.54 J/m²). The dipole is unchecked. Where two metals' barriers were calculated to differ by 0.65 eV or more, the measured difference was typically a third of that, so a ranking of metals is the calculation's, and may not hold in real contacts. The 25 electron barriers that were calculated at 0.6 eV or less, with 1.5 eV or more for holes, were 0.5 eV too low on average. About a fifth of the library was added after this comparison: most of its magnets, ordered alloys and semimetals, every crystal of over 24 atoms, and those with Pr, Nd or a noble gas. Eleven electron barriers with those metals, seven of them Cr's, were then 0.77 eV off, or 0.43 without Cr on BN, which was 2.2 eV too low. Three more were stopped unfinished.", "properties": {"electron barrier": {"bar": "missed, with an error in a change of substrate of 0.63 eV, against a bar of 0.40 and 1.31 for predicting no change", "least_change_taken_as_resolved": "0.65 eV"}, "hole barrier": {"bar": "missed, with an error in a change of substrate of 0.80 eV, against a bar of 0.40 and 1.71 for predicting no change", "least_change_taken_as_resolved": "0.8 eV"}}, "failed": {"a barrier's change between two metals on one substrate": "an error of 0.44 eV, against a bar of 0.40 and 0.38 for predicting no change", "work of separation": "an error in a change of 1.04 J/m², against a bar of 0.45 and 0.54 for predicting no change"}}, "known_limit": "Against measurements of liquid metals on crystals with a gap, this method's works of separation did worse than predicting no change. They are those of ideal, clean faces, and can be many times the measured ones, above all on diamond, SiC and nitrides. Our DFT code often warns that a k-mesh, which is shifted off Γ, lacks the crystal's symmetry. For 107 bulk crystals with that warning, the HSE06 gaps were within 0.1 eV of VASP's. Its effect on the slabs is untested.", "warnings": ["Nothing tests how far the two crystals would react in time, or whether this interface could be grown. Other faces, endings or oxygen contents can give very different values."], "caution": "Some of these results are doubtful; see the notes after them.", "substrate": {"formula": "BaO2", "space_group": "I4/mmm", "lattice_lengths_A": [3.79, 3.79, 6.813], "face": "(001)", "cells_in_the_ending": 1, "outer_planes_before_relaxing": "O, Ba at 0.7 Å, O at 1.5 Å", "on_the_relaxed_bare_face": "each element's outermost atom lies at a depth of 0.0 Å for O and 0.8 Å for Ba", "hse06_gap_eV": 3.86, "r2scan_rvv10_gap_without_spin_orbit_coupling_eV": 2.68, "spin_orbit_coupling_included": true, "bare_ionisation_energy_eV": 5.54, "bare_electron_affinity_eV": 1.68}, "film": {"formula": "ZrH2", "space_group": "I4/mmm", "lattice_lengths_A": [3.508, 3.508, 4.443], "face": "(112)", "cells_in_the_ending": 1, "outer_planes_before_relaxing": "ZrH₂, ZrH₂ at 1.7 Å", "on_the_relaxed_bare_face": "each element's outermost atom lies at a depth of 0.0 Å for H and 0.3 Å for Zr", "note": "The lattice lengths are the unstrained crystal's, and the bare levels the strained film's.", "bare_work_function_eV": 3.23}, "fit": "5 cells of ZrH₂(112) on 6 of BaO₂(001), with [20-1] along [120], in 86.2 Å² and 213 atoms; the film is strained by +2.5% and +1.8% in the plane and −2.3% along its normal", "values": {"electron_barrier_eV": 2.95, "hole_barrier_eV": 0.91, "work_of_separation_J_per_m2": 3.11, "shortest_distance_across_A": 1.8, "interface_dipole_eV": -1.4}, "standard_errors": {}, "definitions": {"electron_barrier_eV": "The substrate's conduction edge less the Fermi level.", "hole_barrier_eV": "The Fermi level less the substrate's valence edge.", "work_of_separation_J_per_m2": "The energy to part the interface into two relaxed slabs, with the film still strained.", "shortest_distance_across_A": "The shortest distance between an atom of the substrate and one of the film.", "interface_dipole_eV": "How far joining raises the film's levels against the substrate's, from where a common vacuum level puts them."}, "search": ["the learned potential PET-MAD, with D3's dispersion, relaxed 32 placings, and has a work of separation of 3.23 J/m² for this one", "BaO₂ ends, before relaxing and in one cell of its face, in O, Ba at 0.7 Å, O at 1.5 Å", "ZrH₂ ends, before relaxing and in one cell of its face, in ZrH₂, ZrH₂ at 1.7 Å"], "other_endings": [], "bonding": "shortest distance across 1.80 Å (Zr–O, the film's atom first); contacts within 1.17 times their covalent radii and 0.7 Å of both atoms' shortest: Zr–O 8.1 per nm² at 1.80–2.09 Å", "structure": {"cell_A": [[3.79, 7.581, 0.0], [-7.581, 7.581, 0.0], [0.0, 0.0, 44.8]], "symbols": "O Ba O O Ba O O Ba O O Ba O O Ba O O Ba O O Ba O O Ba O O Ba O O Ba O O Ba O O Ba O O Ba O O Ba O O Ba O O Ba O O Ba O O Ba O O Ba O O Ba O O Ba O O Ba O O Ba O O Ba O O Ba O O Ba O O Ba O O Ba O O Ba O O Ba O O Ba O O Ba O O Ba O O Ba O O Ba O O Ba O Zr H H Zr H H Zr H H Zr H H Zr H H Zr H H Zr H H Zr H H Zr H H Zr H H Zr H H Zr H H Zr H H Zr H H Zr H H Zr H H Zr H H Zr H H Zr H H Zr H H Zr H H Zr H H Zr H H Zr H H Zr H H Zr H H Zr H H Zr H H Zr H H Zr H H Zr H H Zr H H Zr H H Zr H H Zr H H", "substrate_atoms": 108, "positions_from_the_learned_potential_A": [[-0.0, 7.57, 6.64], [-1.9, 5.67, 7.39], [-0.01, 11.36, 8.13], [-1.9, 5.69, 10.03], [-0.0, 11.36, 10.77], [-1.9, 5.69, 11.51], [-0.0, 7.58, 13.43], [-1.9, 5.69, 14.17], [-3.79, 3.79, 14.92], [-1.9, 5.69, 16.83], [-3.79, 3.79, 17.58], [-1.9, 5.69, 18.32], [-0.0, 7.58, 20.24], [-1.87, 5.71, 20.95], [-3.73, 3.87, 21.69], [-1.83, 5.82, 23.67], [-3.68, 3.85, 24.19], [-1.95, 5.78, 25.15], [-0.0, 11.36, 6.64], [-1.9, 9.46, 7.39], [-3.8, 7.57, 8.13], [-1.9, 9.48, 10.03], [-3.79, 7.57, 10.77], [-1.9, 9.48, 11.51], [-0.0, 11.37, 13.43], [-1.9, 9.48, 14.17], [-3.79, 7.58, 14.92], [-1.9, 9.48, 16.83], [-3.79, 7.58, 17.58], [-1.9, 9.48, 18.32], [-0.0, 11.37, 20.24], [-1.88, 9.48, 21.1], [-3.87, 7.62, 21.71], [-1.89, 9.52, 23.64], [-3.83, 7.54, 24.31], [-3.23, 9.2, 26.35], [-3.79, 7.57, 6.64], [-1.9, 13.25, 7.39], [-3.8, 11.36, 8.13], [-1.9, 13.27, 10.03], [-3.79, 11.36, 10.77], [-5.69, 5.69, 11.51], [-3.79, 7.58, 13.43], [-1.9, 13.27, 14.17], [-3.79, 11.37, 14.92], [-1.9, 13.27, 16.83], [-3.79, 11.37, 17.58], [-5.69, 5.69, 18.32], [-3.79, 7.58, 20.24], [-1.91, 13.24, 21.12], [-3.85, 11.29, 21.72], [-5.66, 5.67, 23.87], [-3.52, 11.41, 24.46], [-4.07, 13.94, 26.67], [-3.79, 11.36, 6.64], [-5.69, 9.46, 7.39], [3.78, 7.57, 8.13], [-5.69, 9.48, 10.03], [3.79, 7.57, 10.77], [-5.69, 9.48, 11.51], [-3.79, 11.37, 13.43], [-5.69, 9.48, 14.17], [-7.58, 7.58, 14.92], [-5.69, 9.48, 16.83], [0.0, 0.0, 17.58], [-5.69, 9.48, 18.32], [-3.79, 11.37, 20.24], [-5.68, 9.48, 20.82], [-7.5, 7.64, 21.7], [-5.93, 9.33, 25.07], [3.5, 7.44, 24.2], [-6.1, 8.46, 26.15], [-3.79, 15.15, 6.64], [1.89, 5.67, 7.39], [-0.01, 3.78, 8.13], [1.89, 5.69, 10.03], [-0.0, 3.78, 10.77], [1.9, 5.69, 11.51], [3.79, 7.58, 13.43], [1.9, 5.69, 14.17], [0.0, 3.79, 14.92], [1.9, 5.69, 16.83], [0.0, 3.79, 17.58], [1.9, 5.69, 18.32], [3.79, 7.58, 20.24], [1.9, 5.66, 21.13], [0.03, 3.74, 21.72], [1.96, 5.46, 23.75], [0.02, 3.98, 24.33], [0.63, 5.01, 26.83], [-0.0, 3.78, 6.64], [1.89, 9.46, 7.39], [-0.01, 7.57, 8.13], [1.89, 9.48, 10.03], [-0.0, 7.57, 10.77], [-1.9, 1.9, 11.51], [-0.0, 3.79, 13.43], [-1.9, 1.9, 14.17], [0.0, 7.58, 14.92], [1.9, 9.48, 16.83], [0.0, 7.58, 17.58], [-1.9, 1.9, 18.32], [-0.0, 3.79, 20.24], [1.87, 9.46, 21.12], [-0.02, 7.54, 21.72], [1.89, 9.45, 23.74], [-0.16, 7.91, 24.44], [0.04, 10.07, 26.39], [-0.31, 10.33, 37.74], [-2.34, 10.63, 38.16], [-3.56, 13.08, 38.16], [-2.93, 11.86, 36.51], [-5.73, 6.09, 36.37], [-0.89, 11.57, 36.36], [-0.23, 10.37, 34.77], [-2.31, 10.76, 34.8], [-3.44, 13.02, 34.8], [-2.8, 11.93, 33.18], [-5.63, 6.22, 33.18], [-0.73, 11.57, 33.18], [-0.09, 10.45, 31.56], [-2.17, 10.76, 31.56], [-3.36, 13.1, 31.52], [-2.74, 11.96, 29.89], [-5.6, 6.26, 29.8], [-0.68, 11.64, 29.88], [-0.01, 10.4, 28.18], [-2.12, 10.82, 28.28], [-3.36, 13.12, 28.5], [-6.37, 7.3, 37.74], [2.97, 7.6, 38.16], [-2.05, 2.46, 38.16], [2.38, 8.83, 36.51], [-0.43, 3.06, 36.37], [-6.95, 8.53, 36.36], [-6.29, 7.34, 34.77], [2.99, 7.73, 34.8], [-1.93, 2.41, 34.8], [-1.29, 1.31, 33.18], [-0.33, 3.19, 33.18], [-6.79, 8.54, 33.18], [-6.18, 7.37, 31.5], [3.12, 7.75, 31.52], [-1.82, 2.51, 31.53], [-1.19, 1.32, 29.86], [-0.25, 3.23, 29.89], [-6.74, 8.51, 29.78], [-6.41, 7.43, 27.75], [3.04, 7.79, 28.32], [-1.68, 2.6, 28.27], [-1.06, 4.27, 37.74], [-3.1, 4.57, 38.16], [-4.32, 7.01, 38.16], [-3.69, 5.8, 36.51], [-2.7, 7.61, 36.37], [-1.65, 5.5, 36.36], [-0.99, 4.31, 34.77], [-3.07, 4.7, 34.8], [-4.2, 6.96, 34.8], [-3.56, 5.86, 33.18], [-2.6, 7.74, 33.18], [-1.49, 5.51, 33.18], [-0.88, 4.38, 31.54], [-2.95, 4.77, 31.48], [-4.1, 7.02, 31.49], [-3.55, 5.93, 29.76], [-2.55, 7.76, 29.87], [-1.43, 5.57, 29.86], [-0.67, 4.48, 28.28], [-2.81, 4.72, 28.19], [-4.24, 7.11, 28.12], [-3.34, 8.82, 37.74], [-5.37, 9.12, 38.16], [0.99, 3.98, 38.16], [-5.96, 10.35, 36.51], [-4.98, 12.16, 36.37], [-3.92, 10.05, 36.36], [-3.26, 8.86, 34.77], [-5.34, 9.24, 34.8], [1.1, 3.92, 34.8], [-5.83, 10.41, 33.18], [-4.88, 12.29, 33.18], [-3.76, 10.05, 33.18], [-3.14, 8.9, 31.57], [-5.2, 9.22, 31.58], [1.19, 4.02, 31.55], [-5.75, 10.39, 29.95], [-4.83, 12.3, 29.87], [-3.7, 10.1, 29.92], [-3.17, 8.99, 28.14], [-5.22, 9.27, 28.36], [1.28, 3.91, 28.49], [1.97, 5.78, 37.74], [-0.07, 6.09, 38.16], [-1.29, 8.53, 38.16], [-0.66, 7.31, 36.51], [0.33, 9.13, 36.37], [1.39, 7.02, 36.36], [2.04, 5.82, 34.77], [-0.04, 6.21, 34.8], [-1.17, 8.47, 34.8], [-0.53, 7.38, 33.18], [0.43, 9.25, 33.18], [1.55, 7.02, 33.18], [2.16, 5.88, 31.52], [0.09, 6.24, 31.54], [-1.07, 8.59, 31.56], [-0.46, 7.44, 29.9], [0.53, 9.27, 29.9], [1.62, 7.03, 29.83], [2.15, 5.78, 27.98], [0.12, 6.38, 28.41], [-1.07, 8.58, 28.32]], "relaxed_positions_A": [[-0.0, 7.57, 6.64], [-1.9, 5.67, 7.39], [-0.01, 11.36, 8.13], [-1.9, 5.69, 10.03], [-0.0, 11.36, 10.77], [-1.9, 5.69, 11.51], [0.0, 7.58, 13.43], [-1.9, 5.69, 14.17], [-3.79, 3.79, 14.92], [-1.9, 5.69, 16.83], [-3.79, 3.79, 17.58], [-1.9, 5.69, 18.32], [0.0, 7.58, 20.24], [-1.88, 5.71, 20.93], [-3.74, 3.86, 21.7], [-1.82, 5.77, 23.72], [-3.7, 3.82, 24.18], [-1.95, 5.72, 25.2], [-0.0, 11.36, 6.64], [-1.9, 9.46, 7.39], [-3.8, 7.57, 8.13], [-1.9, 9.48, 10.03], [-3.79, 7.57, 10.77], [-1.9, 9.48, 11.51], [0.0, 11.37, 13.43], [-1.9, 9.48, 14.17], [-3.79, 7.58, 14.92], [-1.9, 9.48, 16.83], [-3.79, 7.58, 17.58], [-1.9, 9.48, 18.32], [0.0, 11.37, 20.24], [-1.88, 9.47, 21.06], [-3.87, 7.6, 21.72], [-1.88, 9.49, 23.64], [-3.79, 7.52, 24.3], [-3.2, 9.17, 26.36], [-3.79, 7.57, 6.64], [-1.9, 13.25, 7.39], [-3.8, 11.36, 8.13], [-1.9, 13.27, 10.03], [-3.79, 11.36, 10.77], [-5.69, 5.69, 11.51], [-3.79, 7.58, 13.43], [-1.9, 13.27, 14.17], [-3.79, 11.37, 14.92], [-1.9, 13.27, 16.83], [-3.79, 11.37, 17.58], [-5.69, 5.69, 18.32], [-3.79, 7.58, 20.24], [-1.91, 13.24, 21.07], [-3.84, 11.3, 21.72], [-5.68, 5.66, 23.89], [-3.54, 11.38, 24.37], [-4.1, 13.99, 26.68], [-3.79, 11.36, 6.64], [-5.69, 9.46, 7.39], [3.78, 7.57, 8.13], [-5.69, 9.48, 10.03], [3.79, 7.57, 10.77], [-5.69, 9.48, 11.51], [-3.79, 11.37, 13.43], [-5.69, 9.48, 14.17], [-7.58, 7.58, 14.92], [-5.69, 9.48, 16.83], [0.0, 0.0, 17.58], [-5.69, 9.48, 18.32], [-3.79, 11.37, 20.24], [-5.68, 9.48, 20.81], [-7.52, 7.62, 21.71], [-5.87, 9.32, 25.07], [3.53, 7.43, 24.18], [-6.08, 8.45, 26.15], [-3.79, 15.15, 6.64], [1.89, 5.67, 7.39], [-0.01, 3.78, 8.13], [1.89, 5.69, 10.03], [-0.0, 3.78, 10.77], [1.9, 5.69, 11.51], [3.79, 7.58, 13.43], [1.9, 5.69, 14.17], [0.0, 3.79, 14.92], [1.9, 5.69, 16.83], [0.0, 3.79, 17.58], [1.9, 5.69, 18.32], [3.79, 7.58, 20.24], [1.9, 5.66, 21.08], [0.03, 3.73, 21.72], [1.97, 5.47, 23.75], [0.03, 3.95, 24.28], [0.66, 5.1, 26.82], [-0.0, 3.78, 6.64], [1.89, 9.46, 7.39], [-0.01, 7.57, 8.13], [1.89, 9.48, 10.03], [-0.0, 7.57, 10.77], [-1.9, 1.9, 11.51], [0.0, 3.79, 13.43], [-1.9, 1.9, 14.17], [0.0, 7.58, 14.92], [1.9, 9.48, 16.83], [0.0, 7.58, 17.58], [-1.9, 1.9, 18.32], [0.0, 3.79, 20.24], [1.88, 9.46, 21.08], [-0.01, 7.54, 21.72], [1.91, 9.46, 23.77], [-0.12, 7.86, 24.39], [-0.02, 10.05, 26.41], [-0.35, 10.32, 37.75], [-2.39, 10.62, 38.17], [-3.61, 13.06, 38.16], [-2.98, 11.85, 36.52], [-5.78, 6.08, 36.37], [-0.94, 11.56, 36.37], [-0.28, 10.36, 34.78], [-2.36, 10.75, 34.81], [-3.49, 13.01, 34.81], [-2.85, 11.92, 33.18], [-5.68, 6.21, 33.18], [-0.78, 11.56, 33.18], [-0.1, 10.46, 31.58], [-2.18, 10.77, 31.57], [-3.37, 13.11, 31.53], [-2.73, 11.97, 29.87], [-5.61, 6.27, 29.83], [-0.67, 11.64, 29.9], [-0.01, 10.4, 28.18], [-2.12, 10.84, 28.27], [-3.34, 13.11, 28.48], [-6.42, 7.29, 37.75], [2.92, 7.59, 38.17], [-2.09, 2.45, 38.16], [2.33, 8.82, 36.52], [-0.47, 3.05, 36.37], [-7.0, 8.52, 36.37], [-6.34, 7.33, 34.78], [2.95, 7.72, 34.81], [-1.98, 2.4, 34.81], [-1.33, 1.3, 33.18], [-0.38, 3.18, 33.18], [-6.84, 8.53, 33.18], [-6.19, 7.39, 31.52], [3.11, 7.77, 31.52], [-1.84, 2.5, 31.54], [-1.2, 1.36, 29.84], [-0.27, 3.27, 29.88], [-6.73, 8.51, 29.79], [-6.44, 7.46, 27.75], [3.0, 7.85, 28.29], [-1.67, 2.63, 28.22], [-1.11, 4.26, 37.75], [-3.15, 4.56, 38.17], [-4.37, 7.0, 38.16], [-3.74, 5.79, 36.52], [-2.75, 7.6, 36.37], [-1.69, 5.49, 36.37], [-1.03, 4.3, 34.78], [-3.12, 4.68, 34.81], [-4.25, 6.95, 34.81], [-3.61, 5.85, 33.18], [-2.65, 7.73, 33.18], [-1.53, 5.5, 33.18], [-0.89, 4.38, 31.56], [-2.97, 4.77, 31.5], [-4.13, 7.03, 31.5], [-3.55, 5.94, 29.76], [-2.56, 7.76, 29.9], [-1.44, 5.56, 29.88], [-0.66, 4.55, 28.2], [-2.82, 4.76, 28.16], [-4.23, 7.09, 28.13], [-3.39, 8.81, 37.75], [-5.42, 9.11, 38.17], [0.94, 3.97, 38.16], [-6.01, 10.33, 36.52], [-5.02, 12.15, 36.37], [-3.97, 10.04, 36.37], [-3.31, 8.84, 34.78], [-5.39, 9.23, 34.81], [1.06, 3.91, 34.81], [-5.88, 10.4, 33.18], [-4.92, 12.27, 33.18], [-3.81, 10.04, 33.18], [-3.16, 8.91, 31.58], [-5.23, 9.23, 31.57], [1.17, 4.02, 31.56], [-5.76, 10.41, 29.89], [-4.84, 12.33, 29.91], [-3.71, 10.11, 29.95], [-3.17, 9.0, 28.15], [-5.21, 9.32, 28.32], [1.29, 3.96, 28.47], [1.92, 5.77, 37.75], [-0.11, 6.07, 38.17], [-1.34, 8.52, 38.16], [-0.7, 7.3, 36.52], [0.28, 9.12, 36.37], [1.34, 7.01, 36.37], [2.0, 5.81, 34.78], [-0.09, 6.2, 34.81], [-1.22, 8.46, 34.81], [-0.58, 7.37, 33.18], [0.38, 9.24, 33.18], [1.5, 7.01, 33.18], [2.16, 5.89, 31.57], [0.07, 6.25, 31.55], [-1.1, 8.59, 31.57], [-0.48, 7.45, 29.9], [0.52, 9.28, 29.92], [1.63, 7.04, 29.88], [2.16, 5.83, 28.0], [0.12, 6.42, 28.42], [-1.07, 8.57, 28.31]], "largest_force_eV_per_A": 0.053}, "notes_on_the_results": {"warnings": ["The joined cell has rearranged, moving an atom of O in BaO₂ by 2.8 Å, and another search could end elsewhere.", "The crystals have begun to react or mix, and the values include that. These atoms have lost at least half of their shortest bonds to their own crystal, and are bonded to the other: 4 O of BaO₂ (from O to Zr)."]}, "run_times": ["structure search with the learned potential PET-MAD and D3 (213 atoms): 433 s on 16 vCPUs (Intel Xeon).", "r²SCAN+rVV10 potentials and edges of a bulk crystal in our DFT code (3 atoms): 4 s on 16 vCPUs (Intel Xeon).", "HSE06 band edges of a bulk crystal in our DFT code (3 atoms): 8 s on 16 vCPUs (AMD EPYC).", "r²SCAN+rVV10 relaxation of a slab in our DFT code, 3 runs (105 to 213 atoms): 72 to 924 s each on 16 vCPUs (Intel Xeon).", "r²SCAN+rVV10 single point of a slab in our DFT code, 3 runs (105 to 213 atoms): 76 to 654 s each on 16 vCPUs (Intel Xeon)."]}